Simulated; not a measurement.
{"formula": "Fr3KCd2F9", "space_group": "P-3m1", "property": "plasma frequency and Fermi velocity", "method": {"name": "r²SCAN", "program": "The DFT code and BoltzTraP2 26.3.1", "known_error": "In our tests on 28 metals, its plasma frequencies missed the measured ones by 13% in the median and were mostly too high, most of all in the magnets Fe and FeSn, at 1.7 and 2.6 times the measured."}, "notes": ["BoltzTraP2 interpolated the bands from 231 irreducible k-points. The sums over the Fermi surface are at 300 K, without spin–orbit coupling. The plasma frequency is Drude's, unscreened. All electrons are taken to have one mean free path λ, which isn't calculated. Correlations that make electrons heavier are left out.", "These are the figures of the magnetic order that is given, and can change much with that order.", "The remaining notes are on the crystal's structure and ground state.", "Nearly all the compounds of Fr from which the hull is built are copies of like elements' compounds, so a missing competing phase is likelier than usual.", "Without a U, r²SCAN can turn an insulating oxide or halide with moments into a metal.", "r²SCAN can give a metal moments that are too large, or that the real one lacks, and can choose the wrong order."], "caution": "The crystal's structure or ground state is in some doubt; see the notes after the results.", "values": {"plasma_frequency_eV": 0.57, "rms_fermi_velocity_1e5_m_per_s": 0.92, "resistivity_times_mean_free_path_1e-16_ohm_m2": 155, "lowest_plasma_frequency_eV": 0.4, "highest_plasma_frequency_eV": 0.64, "resistivity_times_mean_free_path_along_best_axis_1e-16_ohm_m2": 132, "resistivity_times_mean_free_path_along_worst_axis_1e-16_ohm_m2": 238, "spin_polarisation_of_current_percent": -100}, "structure": {"cell": {"a": 6.511, "c": 8.044}, "sites": [["Fr", "1a", 0, 0, 0], ["Fr", "2d", "1/3", "2/3", 0.3459], ["K", "1b", 0, 0, 0.5], ["Cd", "2d", "1/3", "2/3", 0.8494], ["F", "3e", 0.5, 0, 0], ["F", "6i", 0.179, 0.821, 0.6931]], "relaxed_in": "r²SCAN", "starting_structure": "a guess, made by putting other elements into another crystal's structure, with its cell estimated from like compounds, by learned potentials and a fit to DFT's volumes"}, "ground_state": {"method": "r²SCAN", "program": "dft", "energy_above_hull_meV_per_atom": 2, "magnetic_order": "ferromagnetic", "kind_of_order_is_decided_in_this_method": false}, "notes_on_the_results": {"notes": ["The plasma frequency is 0.64 eV in the ab plane and 0.40 along c, with a root mean square of 0.57.", "The resistivity times λ is 132 × 10⁻¹⁶ Ω m² in the ab plane and 238 along c, with a harmonic mean of 155.", "The mean plasma frequency is 0.00 eV for the majority spin and 0.57 eV for the minority spin, which add in squares. In these sums the two spins have 0.00 and 0.29 states per eV and atom. With one relaxation time, the current's spin polarisation is 100%, in favour of the minority spin.", "The remaining notes are on the crystal's structure and ground state.", "The magnetic order is undecided, since a rougher run with opposed spins, which are slight within the atomic spheres, ended near or below parallel spins and wasn't followed up.", "The ground state's Fermi level lies about 0.2 eV below a gap of about 4.9 eV, with 1 hole between them for every 15 atoms."]}, "run_times": {"this_property": ["r²SCAN single point with band energies, 5 runs (15 atoms, 384 k-points, spin-polarised): from 53 s (bands at 38 k-points) to 2.9 min (bands at 320 k-points) on 16 vCPUs (Intel Xeon), summing to 8.8 min.", "BoltzTraP2, band interpolation and Boltzmann transport, 3 runs (15 atoms, 6 bands): from 2 s (38 irreducible k-points) to 2 s (231 irreducible k-points) on 4 vCPUs (AMD EPYC), summing to 6 s.", "Together these used 2.4 vCPU-hours."]}}